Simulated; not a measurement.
{"material": "P4mm BaTiO₃(110) on P-4m2 Ga₂AsP(100) [zincblende (110)]", "family": "junctions of semiconductors and insulators", "design": {"substrate": "Ga2AsP", "film": "BaTiO3", "fit": 1}, "method": "One abrupt interface between two stoichiometric slabs in vacuum, at 0 K, with the film strained to the substrate. The bulk runs that line the slabs up are on that build too, but HSE06's edges are from an earlier one, and keep the places that they have there against the middle of r²SCAN+rVV10's gap. Indices are on the axes of each space group's standard setting. Each crystal was relaxed beforehand in r²SCAN+rVV10 in VASP. The learned potential PET-MAD ranked its faces and endings, and with D3 chose the arrangement, and but for magnetic metals and some other magnets set the film's thinning and inner displacements and each slab's far face, which DFT at first holds as they are. On earlier builds of our DFT code (PAW, 480 eV, dipole correction), r²SCAN+rVV10 first relaxed up to 6 Å on each side of the interface, and the same atoms of each slab alone, for up to three pairs of endings. The reported pair is the one that then had the highest work of separation less the cost of its two cuts, which is the potential's less what the bare slabs gain in DFT. Our DFT code's own optimiser moved every atom of the film, in the joined cell and alone, and the substrate's outer layers in the joined cell. The bare substrate stayed as it was. Band edges are those of the unstrained bulk crystals in HSE06, plus any spin–orbit shift, lined up by the atoms' potentials in each slab's middle, and followed to the interface along any field there. The spin–orbit shifts of Ga₂AsP and BaTiO₃ are from r²SCAN in VASP.", "check_against_measurements": {"summary": "The valence offsets were compared with published measurements on 103 pairs, whatever face was measured, and the conduction offsets on 40, many of them derived from measured gaps. They were 0.91 and 0.93 eV off (root mean square). Half of the valence offsets were within 0.38 eV, but 19 missed by over 1 eV, and the worst by 3.9 eV. Sorted afterwards, those with a face that is said to be made neutral by a partly filled plane, or with a warning of a field, did no better than predicting no change, and those with a gap of over 6 eV were about 1.2 eV off. The work and the dipole are unchecked. About a fifth of the library was added after this comparison: most of its magnets, ordered alloys and semimetals, every crystal of over 24 atoms, and those with Pr, Nd or a noble gas.", "properties": {"valence offset": {"bar": "missed, with a mean error in a change of 0.92 eV, against a bar of 0.35 and 1.76 for predicting no change", "least_change_taken_as_resolved": "0.95 eV"}, "conduction offset": {"bar": "missed, with a mean error in a change of 0.70 eV, against a bar of 0.35 and 1.42 for predicting no change", "least_change_taken_as_resolved": "0.95 eV"}}}, "warnings": ["Under this face, Ga₂AsP's ordered cell has planes with unlike shares of As and P, where a random alloy's are alike. So its bare levels and the values belong to this ordering and ending, and needn't be the alloy's.", "Ga₂AsP is a small ordered cell, which stands for a crystal whose mixed atoms are usually disordered. Its gap and band edges may differ from a random one's by a few tenths of an eV.", "Nothing tests how far the two crystals would react in time, or whether this interface could be grown. Other faces, endings or oxygen contents can give very different values."], "caution": "Some of these results are doubtful; see the notes after them.", "substrate": {"formula": "Ga2AsP", "space_group": "P-4m2", "lattice_lengths_A": [3.912, 3.912, 5.561], "face": "(100)", "cells_in_the_ending": 1, "outer_planes_before_relaxing": "GaP, GaAs at 2.0 Å", "on_the_relaxed_bare_face": "each element's outermost atom lies at a depth of 0.0 Å for P, 0.5 Å for Ga and 2.1 Å for As", "hse06_gap_eV": 1.76, "r2scan_rvv10_gap_without_spin_orbit_coupling_eV": 1.45, "spin_orbit_coupling_included": true, "bare_ionisation_energy_eV": 5.4, "bare_electron_affinity_eV": 3.64}, "film": {"formula": "BaTiO3", "space_group": "P4mm", "lattice_lengths_A": [3.976, 3.976, 4.038], "face": "(110)", "cells_in_the_ending": 1, "outer_planes_before_relaxing": "O, BaTiO at 1.4 Å, O₂ at 2.8 Å (the cut goes through a plane of O₂, and leaves it partly filled, with O)", "on_the_relaxed_bare_face": "each element's outermost atom lies at a depth of 0.0 Å for O, 1.1 Å for Ba and 1.3 Å for Ti", "note": "The lattice lengths are the unstrained crystal's, and the bare levels the strained film's.", "hse06_gap_eV": 3.28, "r2scan_rvv10_gap_without_spin_orbit_coupling_eV": 2.21, "spin_orbit_coupling_included": true, "bare_ionisation_energy_eV": 6.91, "bare_electron_affinity_eV": 3.63}, "fit": "1 cell of BaTiO₃(110) on 1 of Ga₂AsP(100), with [001] along [010], in 21.8 Å² and 59 atoms; the film is strained by −1.1% and −3.1% in the plane, and started at +1.6% along its normal", "values": {"valence_offset_eV": -3.16, "conduction_offset_eV": -1.64, "work_of_separation_J_per_m2": 1.28, "shortest_distance_across_A": 1.96, "interface_dipole_eV": -1.65, "alignment": "staggered (type II), with the lower conduction edge in BaTiO₃ and the higher valence edge in Ga₂AsP"}, "standard_errors": {"valence_offset_eV": 0.2, "conduction_offset_eV": 0.2, "interface_dipole_eV": 0.2}, "definitions": {"valence_offset_eV": "The film's valence edge less the substrate's.", "conduction_offset_eV": "The film's conduction edge less the substrate's.", "work_of_separation_J_per_m2": "The energy to part the interface into two relaxed slabs, with the film still strained.", "shortest_distance_across_A": "The shortest distance between an atom of the substrate and one of the film.", "interface_dipole_eV": "How far joining raises the film's levels against the substrate's, from where a common vacuum level puts them.", "standard_errors": "Rough allowances for a field in a slab, charge in r²SCAN's bands or a semimetal's gap on the k-mesh. They aren't statistical, and leave out the method's own error."}, "search": ["the learned potential PET-MAD, with D3's dispersion, relaxed 32 placings of 2 pairs of endings, and has a work of separation of 1.36 J/m² for this one", "Ga₂AsP ends, before relaxing and in one cell of its face, in GaP, GaAs at 2.0 Å", "BaTiO₃ ends, before relaxing and in one cell of its face, in O, BaTiO at 1.4 Å, O₂ at 2.8 Å (the cut goes through a plane of O₂, and leaves it partly filled, with O)", "Ga₂AsP's indices are on its ordered cell's axes, and its (100) is the (110) face of its parent zincblende"], "other_endings": ["ranked 0.15 J/m² behind, while the films were nearly rigid, was the pair with Ga₂AsP ending in GaAs, GaP at 2.0 Å", "only the first pair of endings had its film freed, so the others' values aren't given"], "bonding": "shortest distance across 1.96 Å (O–Ga, the film's atom first); contacts within 1.17 times their covalent radii and 0.7 Å of both atoms' shortest: O–Ga 4.6 per nm² at 1.96 Å, Ba–P 4.6 per nm² at 3.22 Å", "structure": {"cell_A": [[3.912, 0.0, 0.0], [0.0, 5.561, 0.0], [0.0, 0.0, 57.6]], "symbols": "Ga As Ga P Ga As Ga P Ga As Ga P Ga As Ga P Ga As Ga P Ga As Ga P O Ba Ti O O O Ba Ti O O O Ba Ti O O O Ba Ti O O O Ba Ti O O O Ba Ti O O O Ba Ti O O", "substrate_atoms": 24, "positions_from_the_learned_potential_A": [[1.96, 4.55, 7.99], [0.0, 0.17, 7.25], [0.01, 1.43, 9.37], [1.96, 2.78, 9.52], [1.96, 4.15, 11.47], [0.0, 0.04, 11.41], [0.0, 1.44, 13.4], [1.96, 2.78, 13.4], [1.96, 4.12, 15.35], [0.0, 0.0, 15.35], [0.0, 1.44, 17.31], [1.96, 2.78, 17.31], [1.96, 4.12, 19.27], [0.0, 0.0, 19.27], [0.0, 1.44, 21.22], [1.96, 2.78, 21.22], [1.96, 4.12, 23.18], [0.0, 0.0, 23.18], [3.91, 1.43, 25.16], [1.95, 2.78, 25.1], [1.95, 4.1, 27.08], [3.9, 5.54, 27.1], [3.9, 1.56, 28.97], [1.95, 2.88, 29.04], [3.9, 0.42, 50.35], [1.93, 4.6, 49.3], [3.88, 1.62, 49.08], [1.95, 1.97, 49.19], [3.9, 3.32, 47.77], [3.89, 0.47, 47.68], [1.92, 1.81, 46.27], [3.84, 4.55, 46.3], [1.96, 4.6, 46.31], [3.9, 0.42, 44.9], [3.9, 3.21, 44.86], [1.91, 4.64, 43.44], [3.84, 1.9, 43.43], [1.96, 1.82, 43.45], [3.9, 3.2, 42.04], [3.9, 0.43, 42.01], [1.91, 1.86, 40.58], [3.84, 4.68, 40.57], [1.96, 4.6, 40.6], [3.9, 0.42, 39.19], [3.9, 3.21, 39.15], [1.91, 4.64, 37.73], [3.84, 1.9, 37.72], [1.96, 1.82, 37.74], [3.9, 3.23, 36.27], [3.9, 0.46, 36.28], [1.91, 1.85, 34.92], [3.84, 4.6, 34.88], [1.96, 4.64, 34.86], [3.9, 0.49, 33.47], [3.91, 3.37, 33.36], [1.93, 4.69, 31.75], [3.86, 1.76, 32.21], [1.96, 1.96, 32.14], [3.91, 0.69, 30.69]], "relaxed_positions_A": [[1.96, 4.55, 7.99], [0.0, 0.17, 7.25], [0.01, 1.43, 9.37], [1.96, 2.78, 9.52], [1.96, 4.15, 11.47], [0.0, 0.04, 11.41], [0.0, 1.44, 13.4], [1.96, 2.78, 13.4], [1.96, 4.12, 15.35], [0.0, 0.0, 15.35], [0.0, 1.44, 17.31], [1.96, 2.78, 17.31], [1.96, 4.12, 19.27], [0.0, 0.0, 19.27], [0.0, 1.44, 21.22], [1.96, 2.78, 21.22], [1.96, 4.12, 23.18], [0.0, 0.0, 23.18], [3.91, 1.44, 25.15], [1.95, 2.78, 25.12], [1.95, 4.1, 27.09], [3.9, 5.55, 27.11], [3.89, 1.56, 28.96], [1.94, 2.88, 29.07], [3.86, 0.4, 50.35], [1.9, 4.6, 49.29], [3.86, 1.61, 49.1], [1.9, 1.98, 49.19], [3.86, 3.33, 47.78], [3.86, 0.49, 47.68], [1.9, 1.82, 46.29], [3.86, 4.5, 46.33], [1.9, 4.65, 46.32], [3.86, 0.48, 44.84], [3.86, 3.25, 44.92], [1.9, 4.58, 43.45], [3.86, 1.73, 43.44], [1.9, 1.86, 43.44], [3.86, 3.26, 41.99], [3.86, 0.48, 42.03], [1.9, 1.81, 40.59], [3.86, 4.53, 40.59], [1.9, 4.64, 40.59], [3.86, 0.48, 39.14], [3.86, 3.26, 39.17], [1.91, 4.59, 37.72], [3.86, 1.75, 37.75], [1.91, 1.87, 37.74], [3.86, 3.26, 36.24], [3.86, 0.49, 36.33], [1.91, 1.83, 34.92], [3.87, 4.54, 34.86], [1.9, 4.66, 34.87], [3.86, 0.5, 33.47], [3.87, 3.38, 33.36], [1.9, 4.68, 31.74], [3.84, 1.74, 32.19], [1.92, 1.96, 32.17], [3.88, 0.66, 30.7]], "largest_force_eV_per_A": 0.024}, "notes_on_the_results": {"warnings": ["BaTiO₃'s bare levels, and so the dipole, are those of its partly filled plane, and may be far from a real surface's. So may the line-up, where the crystals hardly bond.", "In r²SCAN's narrower gaps the two crystals' bands overlap, so charge that passes between them may make the offsets too small.", "The film is thin, and has vacuum above it, so one under an electrode could keep more polarisation. Where the cell is wide enough, it may have lost its field by splitting into columns that are polarised in opposite directions, in a pattern that depends on the cell and can differ between the joined cell and the film alone. The comparison with measurements had nearly rigid films, and doesn't test a freed one.", "The pairs of endings were ranked with nearly rigid films, and another could come first if its film were freed too. The standard errors don't allow for that, or for a tie."]}, "run_times": ["structure search with the learned potential PET-MAD and D3 (59 atoms): 175 s on 16 vCPUs (AMD EPYC).", "r²SCAN+rVV10 potentials and edges of a bulk crystal in our DFT code, 2 runs (4 to 5 atoms): 7 s each on 16 vCPUs (Intel Xeon).", "HSE06 band edges of a bulk crystal in our DFT code, 2 runs (4 to 5 atoms): 6 to 14 s each on 16 vCPUs (AMD EPYC, Intel Xeon).", "r²SCAN+rVV10 relaxation of a slab in our DFT code, 5 runs (24 to 59 atoms): 34 to 233 s each on 16 vCPUs (AMD EPYC, Intel Xeon).", "r²SCAN+rVV10 single point of a slab in our DFT code, 5 runs (24 to 59 atoms): 17 to 142 s each on 16 vCPUs (AMD EPYC, Intel Xeon).", "r²SCAN+rVV10 single point of a slab in our DFT code, 5 runs (24 to 59 atoms): 24 to 298 s each on 8 vCPUs (AMD EPYC, Intel Xeon).", "potentials and band edges of a bulk crystal in our DFT code, in r²SCAN+rVV10, 2 runs (4 to 5 atoms): 4 to 9 s each on 16 vCPUs (AMD EPYC).", "r²SCAN+rVV10 relaxation of a slab in our DFT code, by its own optimiser (59 atoms): 74 s on 32 vCPUs (AMD EPYC).", "r²SCAN+rVV10 relaxation of a slab in our DFT code, by its own optimiser (35 atoms): 60 s on 16 vCPUs (AMD EPYC).", "HSE06 band edges of Ga₂AsP, at listed points and over the zone, in our DFT code (4 atoms): 11 s on 16 vCPUs (Intel Xeon).", "HSE06 band edges of BaTiO₃, at listed points and over the zone, in our DFT code (5 atoms): 11 s on 16 vCPUs (AMD EPYC)."]}